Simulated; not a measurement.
{"formula": "RbCuF3", "space_group": "P4/mbm", "property": "effective masses", "method": {"name": "r²SCAN without spin–orbit coupling or phonons, as the bare bands' conductivity masses, averaged over each edge's carriers at 300 K", "program": "The DFT code and BoltzTraP2 26.3.1"}, "notes": ["A carrier's mass is the harmonic mean over directions.", "The distance to the next band is the least at one k-point, among the states within 0.1 eV of the edge.", "The moments are held in their order, which a real crystal may have lost at 300 K. Another order, even of nearly the same energy, can halve or double a heavy mass.", "The remaining notes are on the crystal's structure and ground state.", "r²SCAN can choose the wrong magnetic order, or give one to a crystal that really has none."], "caution": "Some of these results are doubtful; see the notes after them.", "structure": {"cell": {"a": 6.008, "c": 3.932}, "sites": [["Rb", "2a", 0, 0, 0], ["Cu", "2c", 0, 0.5, 0.5], ["F", "2d", 0, 0.5, 0], ["F", "4h", 0.2209, 0.7209, 0.5]], "relaxed_in": "r²SCAN", "starting_structure": "a guess, made by putting other elements into another crystal's structure, and relaxing or resizing it with learned potentials"}, "values": {"electron_mass_mₑ": 3.4, "electron_masses_by_direction_mₑ": {"in the ab plane": 9.4, "along c": 1.5}, "electron_density_of_states_mass_mₑ": 5.9, "effective_density_of_conduction_states_at_300_K_per_cm3": 3.6e+20, "distance_to_the_next_conduction_band_of_its_spin_eV": 0.04, "hole_mass_mₑ": 4.7, "hole_masses_by_direction_mₑ": {"in the ab plane": 4.8, "along c": 4.7}, "hole_density_of_states_mass_mₑ": 10, "effective_density_of_valence_states_at_300_K_per_cm3": 8.4e+20, "distance_to_the_next_valence_band_of_its_spin_eV": 0.0}, "ground_state": {"method": "r²SCAN", "program": "dft", "energy_above_hull_meV_per_atom": 0, "magnetic_order": "antiferromagnetic"}, "notes_on_the_results": {"notes": ["The gap of these bands, 1.51 eV, is well under HSE06's, 4.62, but HSE06 can overstate the gaps of such compounds, so either may be the nearer.", "The magnetic cell is twice as large as the crystal's primitive cell. That folds the bands, so the next band can be the same one, brought from another wavevector.", "The remaining notes are on the crystal's structure and ground state.", "Without a U, the gap in r²SCAN of a compound with moments on an open d shell can be several times too narrow."], "on_the_method": {"known_error": "We have no test on magnets or on bands as narrow as its electrons' and holes', whose masses depend strongly on the functional, and whose real carriers often hop as small polarons."}}, "run_times": {"this_property": ["r²SCAN single point with band energies, 7 runs (20 atoms, 150 k-points, spin-polarised): from 12 s (bands at 1 k-point) to 68 s (bands at 320 k-points) on 16 vCPUs (Intel Xeon), summing to 4.6 min.", "BoltzTraP2, band interpolation and Boltzmann transport (20 atoms, 10 bands, 566 irreducible k-points): 15 s on 4 vCPUs (AMD EPYC).", "Together these used 75 vCPU-minutes."]}}